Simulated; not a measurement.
{"material": "Pnma Ni₂Si(100) on F-43m BAs(110)", "family": "metals on semiconductors and insulators", "design": {"substrate": "BAs", "film": "Ni2Si", "fit": 1}, "method": "One abrupt interface between two stoichiometric slabs in vacuum, at 0 K, with the film strained to the substrate. Indices are on the axes of each space group's standard setting. Each crystal was relaxed beforehand in r²SCAN+rVV10 in VASP. The learned potential PET-MAD ranked its faces and endings, and with D3 chose the arrangement, and but for magnetic metals and some other magnets set the film's thinning and inner displacements and each slab's far face, which DFT holds as they are. r²SCAN+rVV10 in our DFT code (PAW, 480 eV, dipole correction) relaxed up to 6 Å on each side of the interface, and the same atoms of each slab alone, for up to three pairs of endings. The values are those of the pair with the highest work of separation less the cost of its two cuts, which is the potential's less what the bare slabs gain in DFT. Band edges are those of the unstrained bulk crystals in HSE06, plus any spin–orbit shift from r²SCAN in VASP, lined up by the atoms' potentials in each slab's middle, and followed to the interface along any field there.", "check_against_measurements": {"summary": "The barriers were compared with published measurements on 249 pairs, whatever face was measured and with a pair's two barriers related by its measured gap, and were 0.45 eV off for electrons and 0.53 for holes (root mean square), with the largest misses on wide gaps. Their differences between two substrates under one metal beat predicting none, though for electrons only narrowly without the gaps of over 5 eV, but those between two metals on one substrate didn't: they were 0.44 eV off against 0.38, though 70% of those measured at 0.2 eV or more had the right sign. The works were compared with those of 62 pairs, mostly from liquid drops on ceramics or glass and then raised by 28% (the median by which the solid metals' calculated surface energies exceed their liquids' measured surface tensions), and were 0.76 J/m² too high on average, most of all on nitrides, SiC and diamond, and their differences were worse than predicting none (1.04 against 0.54 J/m²). The dipole is unchecked. Where two metals' barriers were calculated to differ by 0.65 eV or more, the measured difference was typically a third of that, so a ranking of metals is the calculation's, and may not hold in real contacts. The 25 electron barriers that were calculated at 0.6 eV or less, with 1.5 eV or more for holes, were 0.5 eV too low on average. About a fifth of the library was added after this comparison: most of its magnets, ordered alloys and semimetals, every crystal of over 24 atoms, and those with Pr, Nd or a noble gas. Eleven electron barriers with those metals, seven of them Cr's, were then 0.77 eV off, or 0.43 without Cr on BN, which was 2.2 eV too low. Three more were stopped unfinished.", "properties": {"electron barrier": {"bar": "missed, with an error in a change of substrate of 0.63 eV, against a bar of 0.40 and 1.31 for predicting no change", "least_change_taken_as_resolved": "0.65 eV"}, "hole barrier": {"bar": "missed, with an error in a change of substrate of 0.80 eV, against a bar of 0.40 and 1.71 for predicting no change", "least_change_taken_as_resolved": "0.8 eV"}}, "failed": {"a barrier's change between two metals on one substrate": "an error of 0.44 eV, against a bar of 0.40 and 0.38 for predicting no change", "work of separation": "an error in a change of 1.04 J/m², against a bar of 0.45 and 0.54 for predicting no change"}}, "known_limit": "Against measurements of liquid metals on crystals with a gap, this method's works of separation did worse than predicting no change. They are those of ideal, clean faces, and can be many times the measured ones, above all on diamond, SiC and nitrides. Our DFT code often warns that a k-mesh, which is shifted off Γ, lacks the crystal's symmetry. For 107 bulk crystals with that warning, the HSE06 gaps were within 0.1 eV of VASP's. Its effect on the slabs is untested.", "warnings": ["Nothing tests how far the two crystals would react in time, or whether this interface could be grown. Other faces, endings or oxygen contents can give very different values."], "caution": "Some of these results are doubtful; see the notes after them.", "substrate": {"formula": "BAs", "space_group": "F-43m", "lattice_lengths_A": [4.78, 4.78, 4.78], "face": "(110)", "cells_in_the_ending": 1, "outer_planes_before_relaxing": "BAs, BAs at 1.7 Å", "on_the_relaxed_bare_face": "each element's outermost atom lies at a depth of 0.0 Å for As and 0.5 Å for B", "hse06_gap_eV": 1.75, "r2scan_rvv10_gap_without_spin_orbit_coupling_eV": 1.34, "spin_orbit_coupling_included": true, "bare_ionisation_energy_eV": 5.45, "bare_electron_affinity_eV": 3.69}, "film": {"formula": "Ni2Si", "space_group": "Pnma", "lattice_lengths_A": [4.913, 3.698, 6.996], "face": "(100)", "cells_in_the_ending": 1, "outer_planes_before_relaxing": "Ni, Ni at 0.4 Å, NiSi at 1.1 Å, NiSi at 1.7 Å", "on_the_relaxed_bare_face": "each element's outermost atom lies at a depth of 0.0 Å for Ni and 0.8 Å for Si", "note": "The lattice lengths are the unstrained crystal's, and the bare levels the strained film's.", "bare_work_function_eV": 4.5}, "fit": "3 cells of Ni₂Si(100) on 5 of BAs(110), with [011] along [1-11], in 80.8 Å² and 230 atoms; the film is strained by +4.7% and −0.5% in the plane and −1.7% along its normal", "values": {"electron_barrier_eV": 1.34, "hole_barrier_eV": 0.41, "work_of_separation_J_per_m2": 2.24, "shortest_distance_across_A": 1.88, "interface_dipole_eV": -0.54}, "standard_errors": {}, "definitions": {"electron_barrier_eV": "The substrate's conduction edge less the Fermi level.", "hole_barrier_eV": "The Fermi level less the substrate's valence edge.", "work_of_separation_J_per_m2": "The energy to part the interface into two relaxed slabs, with the film still strained.", "shortest_distance_across_A": "The shortest distance between an atom of the substrate and one of the film.", "interface_dipole_eV": "How far joining raises the film's levels against the substrate's, from where a common vacuum level puts them."}, "search": ["the learned potential PET-MAD, with D3's dispersion, relaxed 48 placings of 3 pairs of endings, and has a work of separation of 2.47 J/m² for this one", "BAs ends, before relaxing and in one cell of its face, in BAs, BAs at 1.7 Å", "Ni₂Si ends, before relaxing and in one cell of its face, in Ni, Ni at 0.4 Å, NiSi at 1.1 Å, NiSi at 1.7 Å"], "other_endings": ["in the same DFT with Ni₂Si ending in Ni, NiSi at 0.7 Å, NiSi at 1.3 Å, Ni at 2.0 Å, which ranks 0.26 J/m² behind: electron barrier 1.34 eV, hole barrier 0.41 eV, dipole −0.27 eV and work of separation 1.88 J/m², with a bare work function of 4.76 eV for Ni₂Si and Ni–B nearest across (its joined cell's furthest atom, of Si, moved 0.70 Å; less sure, for states deep in a bare slab's gap)", "in the same DFT with Ni₂Si ending in NiSi, NiSi at 0.7 Å, Ni at 1.4 Å, Ni at 1.8 Å, which ranks 0.37 J/m² behind: electron barrier 1.33 eV, hole barrier 0.42 eV, dipole −0.40 eV and work of separation 1.87 J/m², with a bare work function of 4.62 eV for Ni₂Si and Si–B nearest across (its joined cell's furthest atom, of Si, moved 0.62 Å; less sure, for states deep in a bare slab's gap)"], "bonding": "shortest distance across 1.88 Å (Ni–B, the film's atom first); contacts within 1.17 times their covalent radii and 0.7 Å of both atoms' shortest: Ni–B 9.9 per nm² at 1.88–2.32 Å, Ni–As 11.1 per nm² at 2.27–2.54 Å, Si–As 1.2 per nm² at 2.64 Å", "structure": {"cell_A": [[-6.761, 4.78, 0.0], [-3.38, -9.561, 0.0], [0.0, 0.0, 48.0]], "symbols": "B As B As B As B As B As B As B As B As B As B As B As B As B As B As B As B As B As B As B As B As B As B As B As B As B As B As B As B As B As B As B As B As B As B As B As B As B As B As B As B As B As B As B As B As B As B As B As B As B As B As B As B As B As B As B As B As B As B As B As B As B As B As B As B As B As B As B As B As B As B As Ni Si Si Ni Ni Ni Ni Si Si Ni Ni Ni Ni Si Si Ni Ni Ni Ni Si Si Ni Ni Ni Ni Si Si Ni Ni Ni Ni Si Si Ni Ni Ni Ni Si Si Ni Ni Ni Ni Si Si Ni Ni Ni Ni Si Si Ni Ni Ni Ni Si Si Ni Ni Ni Ni Si Si Ni Ni Ni Ni Si Si Ni Ni Ni Ni Si Si Ni Ni Ni Ni Si Si Ni Ni Ni Ni Si Si Ni Ni Ni", "substrate_atoms": 140, "positions_from_the_learned_potential_A": [[-5.07, -2.66, 7.27], [-6.76, -3.66, 6.74], [-6.76, -0.0, 8.57], [-5.07, -1.17, 8.58], [-5.07, -2.4, 10.28], [-6.76, -3.59, 10.27], [-6.76, -4.78, 11.96], [-5.07, -1.2, 11.96], [-5.07, -2.39, 13.65], [-6.76, -3.59, 13.65], [-6.76, -4.78, 15.34], [-5.07, -1.2, 15.34], [-5.07, -2.39, 17.03], [-6.76, -3.59, 17.03], [-6.76, -0.0, 18.72], [-5.07, -1.2, 18.72], [-5.07, -2.39, 20.41], [-6.76, -3.59, 20.41], [-6.76, -4.78, 22.1], [-5.07, -1.2, 22.1], [-5.07, -2.39, 23.79], [-6.76, -3.59, 23.79], [-6.77, -4.81, 25.43], [-5.06, -1.19, 25.46], [-5.07, -2.44, 27.07], [-6.75, -3.6, 27.09], [-6.72, -4.67, 28.84], [-5.28, -1.38, 28.81], [-5.07, 2.12, 7.27], [-6.76, 1.12, 6.74], [-6.76, 4.78, 8.57], [-8.45, -5.95, 8.58], [-5.07, 2.38, 10.28], [-6.76, 1.19, 10.27], [-6.76, -0.0, 11.96], [-5.07, 3.59, 11.96], [-5.07, 2.39, 13.65], [-6.76, 1.2, 13.65], [-6.76, -0.0, 15.34], [-5.07, 3.59, 15.34], [-5.07, 2.39, 17.03], [-6.76, 1.2, 17.03], [-6.76, 4.78, 18.72], [-5.07, 3.59, 18.72], [-5.07, 2.39, 20.41], [-6.76, 1.2, 20.41], [-6.76, -0.0, 22.1], [-5.07, 3.59, 22.1], [-5.07, 2.39, 23.79], [-6.76, 1.2, 23.79], [-6.75, 0.01, 25.48], [-5.08, 3.57, 25.48], [-5.06, 2.34, 27.19], [-6.77, 1.18, 27.19], [-6.8, -0.04, 28.8], [-8.4, -5.84, 28.74], [-1.69, -2.66, 7.27], [-3.38, -3.66, 6.74], [-3.38, -0.0, 8.57], [-1.69, -1.17, 8.58], [-1.69, -2.4, 10.28], [-3.38, -3.59, 10.27], [-3.38, -4.78, 11.96], [-1.69, -1.2, 11.96], [-1.69, -2.39, 13.65], [-3.38, -3.59, 13.65], [-3.38, -4.78, 15.34], [-1.69, -1.2, 15.34], [-1.69, -2.39, 17.03], [-3.38, -3.59, 17.03], [-3.38, -0.0, 18.72], [-1.69, -1.2, 18.72], [-1.69, -2.39, 20.41], [-3.38, -3.59, 20.41], [-3.38, -4.78, 22.1], [-1.69, -1.2, 22.1], [-1.69, -2.39, 23.79], [-3.38, -3.59, 23.79], [-3.38, -4.78, 25.51], [-1.7, -1.21, 25.49], [-1.7, -2.43, 27.19], [-3.4, -3.62, 27.28], [-3.75, -4.58, 29.12], [-1.56, -1.21, 28.87], [-5.07, -7.44, 7.27], [-3.38, 1.12, 6.74], [-6.76, -4.79, 8.57], [-5.07, -5.95, 8.58], [-5.07, -7.18, 10.28], [-3.38, 1.19, 10.27], [-3.38, -0.0, 11.96], [-5.07, -5.98, 11.96], [-5.07, -7.17, 13.65], [-3.38, 1.2, 13.65], [-3.38, -0.0, 15.34], [-5.07, -5.98, 15.34], [-5.07, -7.17, 17.03], [-3.38, 1.2, 17.03], [-6.76, -4.78, 18.72], [-5.07, -5.98, 18.72], [-5.07, -7.17, 20.41], [-3.38, 1.2, 20.41], [-3.38, -0.0, 22.1], [-5.07, -5.98, 22.1], [-5.07, -7.17, 23.79], [-3.38, 1.2, 23.79], [-3.38, -0.01, 25.5], [-5.08, -5.95, 25.44], [-5.09, -7.15, 27.08], [-3.36, 1.18, 27.2], [-3.03, 0.41, 29.08], [-5.2, -6.12, 28.86], [-8.45, -2.66, 7.27], [-3.38, -8.44, 6.74], [-3.38, -4.79, 8.57], [-8.45, -1.17, 8.58], [-8.45, -2.4, 10.28], [-3.38, -8.37, 10.27], [0.0, 0.0, 11.96], [-8.45, -1.2, 11.96], [-8.45, -2.39, 13.65], [-3.38, -8.37, 13.65], [0.0, 0.0, 15.34], [-8.45, -1.2, 15.34], [-8.45, -2.39, 17.03], [-3.38, -8.37, 17.03], [-3.38, -4.78, 18.72], [-8.45, -1.2, 18.72], [-8.45, -2.39, 20.41], [-3.38, -8.37, 20.41], [0.0, 0.0, 22.1], [-8.45, -1.2, 22.1], [-8.45, -2.39, 23.79], [-3.38, -8.37, 23.79], [-0.01, -0.02, 25.44], [-8.44, -1.17, 25.47], [-8.43, -2.41, 27.08], [-3.39, -8.28, 27.03], [-10.11, -4.76, 28.51], [-8.25, -1.47, 28.91], [-4.27, 0.37, 41.26], [-5.34, 2.41, 41.17], [-2.05, 0.11, 40.8], [-0.91, -1.98, 40.68], [-6.51, 0.66, 40.18], [-3.37, -9.38, 39.72], [-5.62, 2.82, 38.95], [-4.48, 0.75, 38.98], [-1.11, -1.63, 38.45], [-2.23, 0.44, 38.37], [-6.79, 1.01, 37.72], [-6.46, 4.54, 37.26], [-4.28, 0.36, 36.7], [-5.39, 2.43, 36.54], [-2.01, 0.04, 36.09], [-0.9, -2.03, 35.94], [-6.48, 0.54, 35.35], [-3.44, -9.31, 34.9], [-5.62, 2.8, 34.33], [-4.5, 0.77, 34.18], [-1.16, -1.65, 33.68], [-2.26, 0.46, 33.62], [-6.86, 1.1, 32.97], [-6.39, 4.42, 32.62], [-4.34, 0.46, 31.93], [-5.47, 2.49, 31.46], [-1.99, 0.06, 31.42], [-1.04, -2.06, 31.15], [-6.53, 0.56, 30.67], [-9.95, -4.91, 30.38], [-7.65, -1.22, 41.26], [-1.96, -3.96, 41.17], [-5.43, -1.49, 40.8], [-4.29, -3.58, 40.68], [-3.13, -5.72, 40.18], [-3.37, -1.41, 39.72], [-2.24, -3.55, 38.95], [-7.86, -0.85, 38.98], [-4.49, -3.22, 38.45], [-5.61, -1.15, 38.37], [-3.41, -5.36, 37.72], [-3.08, -1.83, 37.26], [-7.66, -1.23, 36.7], [-2.01, -3.94, 36.54], [-5.39, -1.55, 36.09], [-4.28, -3.62, 35.94], [-3.08, -5.83, 35.34], [-3.43, -1.34, 34.89], [-2.25, -3.56, 34.3], [-7.88, -0.84, 34.16], [-4.48, -3.26, 33.67], [-5.62, -1.14, 33.61], [-3.33, -5.34, 32.9], [-3.16, -1.84, 32.5], [-7.66, -1.28, 31.93], [-2.01, -4.03, 31.46], [-5.37, -1.6, 31.42], [-4.22, -3.67, 30.94], [-3.17, -5.88, 30.45], [-3.5, -1.17, 30.18], [-4.27, -7.6, 41.26], [-5.34, -5.56, 41.17], [-8.81, -3.08, 40.8], [-7.67, -5.17, 40.68], [-6.51, -7.31, 40.18], [-6.75, -3.0, 39.72], [-5.62, -5.14, 38.95], [-4.48, -7.22, 38.98], [-7.87, -4.81, 38.45], [-8.99, -2.75, 38.37], [-6.79, -6.96, 37.72], [-6.46, -3.43, 37.26], [-4.28, -7.61, 36.7], [-5.39, -5.54, 36.54], [-8.77, -3.15, 36.09], [-7.66, -5.21, 35.94], [-3.08, 2.17, 35.32], [-6.79, -2.97, 34.86], [-5.56, -5.19, 34.26], [-4.45, -7.23, 34.16], [-7.81, -4.86, 33.71], [-8.94, -2.81, 33.55], [-6.9, -6.89, 32.85], [-6.41, -3.54, 32.45], [-4.14, -7.69, 31.94], [-5.32, -5.6, 31.76], [-8.7, -3.23, 31.23], [-7.48, -5.27, 30.88], [-2.89, 1.95, 30.45], [-6.7, -2.97, 30.09]], "relaxed_positions_A": [[-5.07, -2.66, 7.27], [-6.76, -3.66, 6.74], [-6.76, -0.0, 8.57], [-5.07, -1.17, 8.58], [-5.07, -2.4, 10.28], [-6.76, -3.59, 10.27], [-6.76, -4.78, 11.96], [-5.07, -1.2, 11.96], [-5.07, -2.39, 13.65], [-6.76, -3.59, 13.65], [-6.76, -4.78, 15.34], [-5.07, -1.2, 15.34], [-5.07, -2.39, 17.03], [-6.76, -3.59, 17.03], [-6.76, 0.0, 18.72], [-5.07, -1.2, 18.72], [-5.07, -2.39, 20.41], [-6.76, -3.59, 20.41], [-6.76, -4.78, 22.1], [-5.07, -1.2, 22.1], [-5.07, -2.39, 23.79], [-6.76, -3.59, 23.79], [-6.77, -4.8, 25.44], [-5.07, -1.19, 25.46], [-5.08, -2.42, 27.08], [-6.76, -3.59, 27.1], [-6.76, -4.66, 28.84], [-5.29, -1.37, 28.83], [-5.07, 2.12, 7.27], [-6.76, 1.12, 6.74], [-6.76, 4.78, 8.57], [-8.45, -5.95, 8.58], [-5.07, 2.38, 10.28], [-6.76, 1.19, 10.27], [-6.76, 0.0, 11.96], [-5.07, 3.59, 11.96], [-5.07, 2.39, 13.65], [-6.76, 1.2, 13.65], [-6.76, 0.0, 15.34], [-5.07, 3.59, 15.34], [-5.07, 2.39, 17.03], [-6.76, 1.2, 17.03], [-6.76, 4.78, 18.72], [-5.07, 3.59, 18.72], [-5.07, 2.39, 20.41], [-6.76, 1.2, 20.41], [-6.76, 0.0, 22.1], [-5.07, 3.59, 22.1], [-5.07, 2.39, 23.79], [-6.76, 1.2, 23.79], [-6.76, 0.01, 25.48], [-5.08, 3.57, 25.49], [-5.07, 2.35, 27.2], [-6.78, 1.19, 27.19], [-6.82, -0.01, 28.81], [-8.42, -5.83, 28.78], [-1.69, -2.66, 7.27], [-3.38, -3.66, 6.74], [-3.38, -0.0, 8.57], [-1.69, -1.17, 8.58], [-1.69, -2.4, 10.28], [-3.38, -3.59, 10.27], [-3.38, -4.78, 11.96], [-1.69, -1.2, 11.96], [-1.69, -2.39, 13.65], [-3.38, -3.59, 13.65], [-3.38, -4.78, 15.34], [-1.69, -1.2, 15.34], [-1.69, -2.39, 17.03], [-3.38, -3.59, 17.03], [-3.38, 0.0, 18.72], [-1.69, -1.2, 18.72], [-1.69, -2.39, 20.41], [-3.38, -3.59, 20.41], [-3.38, -4.78, 22.1], [-1.69, -1.2, 22.1], [-1.69, -2.39, 23.79], [-3.38, -3.59, 23.79], [-3.39, -4.78, 25.51], [-1.71, -1.21, 25.49], [-1.71, -2.43, 27.19], [-3.41, -3.63, 27.3], [-3.77, -4.62, 29.15], [-1.58, -1.22, 28.88], [-5.07, -7.44, 7.27], [-3.38, 1.12, 6.74], [-6.76, -4.79, 8.57], [-5.07, -5.95, 8.58], [-5.07, -7.18, 10.28], [-3.38, 1.19, 10.27], [-3.38, 0.0, 11.96], [-5.07, -5.98, 11.96], [-5.07, -7.17, 13.65], [-3.38, 1.2, 13.65], [-3.38, 0.0, 15.34], [-5.07, -5.98, 15.34], [-5.07, -7.17, 17.03], [-3.38, 1.2, 17.03], [-6.76, -4.78, 18.72], [-5.07, -5.98, 18.72], [-5.07, -7.17, 20.41], [-3.38, 1.2, 20.41], [-3.38, 0.0, 22.1], [-5.07, -5.98, 22.1], [-5.07, -7.17, 23.79], [-3.38, 1.2, 23.79], [-3.39, -0.01, 25.49], [-5.08, -5.96, 25.45], [-5.1, -7.15, 27.1], [-3.37, 1.18, 27.21], [-3.05, 0.43, 29.12], [-5.24, -6.1, 28.87], [-8.45, -2.66, 7.27], [-3.38, -8.44, 6.74], [-3.38, -4.79, 8.57], [-8.45, -1.17, 8.58], [-8.45, -2.4, 10.28], [-3.38, -8.37, 10.27], [0.0, 0.0, 11.96], [-8.45, -1.2, 11.96], [-8.45, -2.39, 13.65], [-3.38, -8.37, 13.65], [0.0, 0.0, 15.34], [-8.45, -1.2, 15.34], [-8.45, -2.39, 17.03], [-3.38, -8.37, 17.03], [-3.38, -4.78, 18.72], [-8.45, -1.2, 18.72], [-8.45, -2.39, 20.41], [-3.38, -8.37, 20.41], [0.0, 0.0, 22.1], [-8.45, -1.2, 22.1], [-8.45, -2.39, 23.79], [-3.38, -8.37, 23.79], [-0.02, -0.02, 25.44], [-8.45, -1.17, 25.47], [-8.45, -2.41, 27.1], [-3.41, -8.29, 27.05], [-10.13, -4.75, 28.55], [-8.24, -1.48, 28.93], [-4.24, 0.37, 41.33], [-5.31, 2.41, 41.25], [-2.02, 0.1, 40.87], [-0.88, -1.98, 40.75], [-6.48, 0.66, 40.26], [-3.34, -9.38, 39.79], [-5.59, 2.82, 39.03], [-4.45, 0.75, 39.05], [-1.08, -1.63, 38.52], [-2.2, 0.44, 38.44], [-6.76, 1.01, 37.79], [-6.43, 4.54, 37.33], [-4.25, 0.36, 36.77], [-5.36, 2.43, 36.61], [-1.98, 0.04, 36.16], [-0.87, -2.03, 36.01], [-6.43, 0.51, 35.41], [-3.41, -9.3, 34.93], [-5.57, 2.78, 34.43], [-4.48, 0.77, 34.17], [-1.1, -1.65, 33.74], [-2.22, 0.45, 33.65], [-6.82, 1.13, 33.01], [-6.29, 4.33, 32.64], [-4.31, 0.45, 31.96], [-5.39, 2.45, 31.36], [-1.96, 0.05, 31.46], [-0.97, -2.07, 31.11], [-6.47, 0.52, 30.69], [-10.02, -4.76, 30.43], [-7.62, -1.22, 41.33], [-1.93, -3.96, 41.25], [-5.4, -1.49, 40.87], [-4.26, -3.58, 40.75], [-3.1, -5.72, 40.26], [-3.34, -1.41, 39.79], [-2.21, -3.55, 39.03], [-7.83, -0.85, 39.05], [-4.46, -3.22, 38.52], [-5.58, -1.16, 38.44], [-3.38, -5.37, 37.79], [-3.05, -1.84, 37.33], [-7.63, -1.23, 36.77], [-1.98, -3.94, 36.61], [-5.36, -1.55, 36.16], [-4.25, -3.62, 36.01], [-3.03, -5.86, 35.39], [-3.42, -1.31, 34.93], [-2.21, -3.56, 34.38], [-7.85, -0.82, 34.18], [-4.45, -3.26, 33.73], [-5.59, -1.16, 33.66], [-3.3, -5.3, 32.94], [-3.08, -1.87, 32.53], [-7.61, -1.26, 31.98], [-1.96, -4.04, 31.43], [-5.33, -1.63, 31.47], [-4.19, -3.68, 30.98], [-3.14, -5.9, 30.5], [-3.49, -1.15, 30.21], [-4.24, -7.6, 41.33], [-5.31, -5.56, 41.25], [-8.78, -3.08, 40.87], [-7.64, -5.17, 40.75], [-6.48, -7.31, 40.26], [-6.72, -3.0, 39.79], [-5.59, -5.14, 39.03], [-4.45, -7.22, 39.05], [-7.84, -4.82, 38.52], [-8.96, -2.75, 38.44], [-6.76, -6.96, 37.79], [-6.43, -3.43, 37.33], [-4.25, -7.61, 36.77], [-5.36, -5.54, 36.61], [-8.74, -3.15, 36.16], [-7.63, -5.22, 36.01], [-3.04, 2.13, 35.37], [-6.77, -2.94, 34.92], [-5.54, -5.19, 34.32], [-4.43, -7.22, 34.18], [-7.79, -4.86, 33.79], [-8.91, -2.81, 33.61], [-6.91, -6.87, 32.89], [-6.37, -3.56, 32.48], [-4.11, -7.69, 32.01], [-5.31, -5.61, 31.78], [-8.67, -3.19, 31.3], [-7.51, -5.23, 30.96], [-2.87, 1.95, 30.5], [-6.68, -2.94, 30.12]], "largest_force_eV_per_A": 0.045}, "notes_on_the_results": {"warnings": ["Alone, the slab of BAs has states deep in its gap, as a face that isn't fully reconstructed does. Its bare levels, the dipole and the work may therefore be far from a real surface's, and so may the line-up where the crystals hardly bond."]}, "run_times": ["structure search with the learned potential PET-MAD and D3 (230 atoms): 728 s on 16 vCPUs (AMD EPYC).", "r²SCAN+rVV10 potentials and edges of a bulk crystal in our DFT code (2 atoms): 4 s on 16 vCPUs (AMD EPYC).", "HSE06 band edges of a bulk crystal in our DFT code (2 atoms): 8 s on 16 vCPUs (Intel Xeon).", "r²SCAN+rVV10 relaxation of a slab in our DFT code, 7 runs (90 to 230 atoms): 78 to 1,187 s each on 16 vCPUs (Intel Xeon).", "r²SCAN+rVV10 single point of a slab in our DFT code, 7 runs (90 to 230 atoms): 149 to 1,476 s each on 16 vCPUs (Intel Xeon)."]}